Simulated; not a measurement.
{"material": "P4₂/nmc HfO₂(001) on C2/c Nb₂O₅(111)", "family": "junctions of semiconductors and insulators", "design": {"substrate": "Nb2O5", "film": "HfO2 P4_2/nmc", "fit": 1}, "method": "One abrupt interface between two stoichiometric slabs in vacuum, at 0 K, with the film strained to the substrate. Indices are on the axes of each space group's standard setting. Each crystal was relaxed beforehand in r²SCAN+rVV10 in VASP. The learned potential PET-MAD ranked its faces and endings, and with D3 chose the arrangement, and but for magnetic metals and some other magnets set the film's thinning and inner displacements and each slab's far face, which DFT holds as they are. r²SCAN+rVV10 in our DFT code (PAW, 480 eV, dipole correction) relaxed up to 6 Å on each side of the interface, and the same atoms of each slab alone, for up to three pairs of endings. The values are those of the pair with the highest work of separation less the cost of its two cuts, which is the potential's less what the bare slabs gain in DFT. Band edges are those of the unstrained bulk crystals in HSE06, plus any spin–orbit shift from r²SCAN in VASP, lined up by the atoms' potentials in each slab's middle, and followed to the interface along any field there.", "check_against_measurements": {"summary": "The valence offsets were compared with published measurements on 103 pairs, whatever face was measured, and the conduction offsets on 40, many of them derived from measured gaps. They were 0.91 and 0.93 eV off (root mean square). Half of the valence offsets were within 0.38 eV, but 19 missed by over 1 eV, and the worst by 3.9 eV. Sorted afterwards, those with a face that is said to be made neutral by a partly filled plane, or with a warning of a field, did no better than predicting no change, and those with a gap of over 6 eV were about 1.2 eV off. The work and the dipole are unchecked. About a fifth of the library was added after this comparison: most of its magnets, ordered alloys and semimetals, every crystal of over 24 atoms, and those with Pr, Nd or a noble gas.", "properties": {"valence offset": {"bar": "missed, with a mean error in a change of 0.92 eV, against a bar of 0.35 and 1.76 for predicting no change", "least_change_taken_as_resolved": "0.95 eV"}, "conduction offset": {"bar": "missed, with a mean error in a change of 0.70 eV, against a bar of 0.35 and 1.42 for predicting no change", "least_change_taken_as_resolved": "0.95 eV"}}}, "known_limit": "Our DFT code often warns that a k-mesh, which is shifted off Γ, lacks the crystal's symmetry. For 107 bulk crystals with that warning, the HSE06 gaps were within 0.1 eV of VASP's. Its effect on the slabs is untested.", "warnings": ["Nothing tests how far the two crystals would react in time, or whether this interface could be grown. Other faces, endings or oxygen contents can give very different values."], "substrate": {"formula": "Nb2O5", "space_group": "C2/c", "lattice_lengths_A": [12.77, 4.868, 5.545], "face": "(111)", "cells_in_the_ending": 1, "outer_planes_before_relaxing": "O₂, O₂ at 0.7 Å, Nb₂ at 0.9 Å, O₂ at 1.3 Å", "on_the_relaxed_bare_face": "each element's outermost atom lies at a depth of 0.0 Å for O and 0.8 Å for Nb", "hse06_gap_eV": 4.11, "r2scan_rvv10_gap_without_spin_orbit_coupling_eV": 3.09, "spin_orbit_coupling_included": true, "bare_ionisation_energy_eV": 8.3, "bare_electron_affinity_eV": 4.19}, "film": {"formula": "HfO2", "space_group": "P4_2/nmc", "lattice_lengths_A": [3.564, 3.564, 5.152], "face": "(001)", "cells_in_the_ending": 1, "outer_planes_before_relaxing": "O, Hf at 1.0 Å, O at 2.1 Å, O at 2.6 Å", "on_the_relaxed_bare_face": "each element's outermost atom lies at a depth of 0.0 Å for O and 0.8 Å for Hf", "note": "The lattice lengths are the unstrained crystal's, and the bare levels the strained film's.", "hse06_gap_eV": 6.3, "r2scan_rvv10_gap_without_spin_orbit_coupling_eV": 5.16, "spin_orbit_coupling_included": true, "bare_ionisation_energy_eV": 8.74, "bare_electron_affinity_eV": 2.44}, "fit": "4 cells of HfO₂(001) on 1 of Nb₂O₅(111), with [010] along [1-10], in 50.3 Å² and 168 atoms; the film is strained by +4.3% and −5.0% in the plane and +0.8% along its normal", "values": {"valence_offset_eV": -0.34, "conduction_offset_eV": 1.85, "work_of_separation_J_per_m2": 1.7, "shortest_distance_across_A": 2.12, "interface_dipole_eV": 0.1, "alignment": "straddling (type I), with the lower conduction edge in Nb₂O₅ and the higher valence edge in Nb₂O₅"}, "standard_errors": {}, "definitions": {"valence_offset_eV": "The film's valence edge less the substrate's.", "conduction_offset_eV": "The film's conduction edge less the substrate's.", "work_of_separation_J_per_m2": "The energy to part the interface into two relaxed slabs, with the film still strained.", "shortest_distance_across_A": "The shortest distance between an atom of the substrate and one of the film.", "interface_dipole_eV": "How far joining raises the film's levels against the substrate's, from where a common vacuum level puts them."}, "search": ["the learned potential PET-MAD, with D3's dispersion, relaxed 32 placings, and has a work of separation of 1.61 J/m² for this one", "Nb₂O₅ ends, before relaxing and in one cell of its face, in O₂, O₂ at 0.7 Å, Nb₂ at 0.9 Å, O₂ at 1.3 Å", "HfO₂ ends, before relaxing and in one cell of its face, in O, Hf at 1.0 Å, O at 2.1 Å, O at 2.6 Å"], "other_endings": [], "bonding": "shortest distance across 2.12 Å (Hf–O, the film's atom first); contacts within 1.17 times their covalent radii and 0.7 Å of both atoms' shortest: Hf–O 7.9 per nm² at 2.12–2.75 Å, O–Nb 7.9 per nm² at 2.16–2.32 Å", "structure": {"cell_A": [[6.833, 0.0, 0.0], [-0.388, 7.368, 0.0], [0.0, 0.0, 51.2]], "symbols": "O O O O Nb Nb O O Nb Nb O O O O O O O O Nb Nb O O Nb Nb O O O O O O O O Nb Nb O O Nb Nb O O O O O O O O Nb Nb O O Nb Nb O O O O O O O O Nb Nb O O Nb Nb O O O O O O O O Nb Nb O O Nb Nb O O O O O Hf O O Hf O O Hf O O Hf O O Hf O O Hf O O Hf O O Hf O O Hf O O Hf O O Hf O O Hf O O Hf O O Hf O O Hf O O Hf O O Hf O O Hf O O Hf O O Hf O O Hf O O Hf O O Hf O O Hf O O Hf O O Hf O O Hf O O Hf O", "substrate_atoms": 84, "positions_from_the_learned_potential_A": [[-0.25, 6.37, 6.57], [2.69, 7.03, 6.72], [1.67, 4.18, 7.15], [4.66, 4.44, 7.32], [-0.2, 4.58, 7.38], [6.73, 0.65, 7.56], [6.51, 2.4, 7.02], [3.4, 2.09, 8.01], [3.18, 3.86, 8.31], [3.29, 0.1, 8.35], [5.26, 0.16, 8.52], [1.31, 0.68, 8.75], [-0.06, 5.03, 9.07], [2.54, 5.73, 9.26], [1.75, 3.26, 9.91], [4.32, 3.9, 10.05], [3.35, 1.0, 10.54], [6.3, 1.6, 10.78], [1.4, 1.61, 10.83], [1.27, 5.21, 10.82], [0.85, 6.93, 11.14], [4.81, 6.37, 11.35], [4.86, 0.74, 11.71], [4.72, 4.37, 11.75], [-0.21, 4.36, 11.72], [2.69, 5.0, 12.08], [1.72, 2.1, 12.51], [4.29, 2.68, 12.64], [3.5, 0.21, 13.26], [6.07, 0.79, 13.38], [4.71, 5.26, 13.81], [0.79, 5.88, 14.1], [2.71, 5.88, 14.11], [2.93, 2.14, 14.17], [2.59, 3.87, 14.54], [6.55, 3.27, 14.66], [6.21, 5.0, 15.03], [6.43, 1.26, 15.09], [1.51, 1.26, 15.09], [4.43, 1.88, 15.39], [3.07, 6.35, 15.81], [5.63, 6.93, 15.94], [4.85, 4.45, 16.56], [0.58, 5.03, 16.69], [6.44, 2.13, 17.12], [2.53, 2.76, 17.41], [4.44, 2.75, 17.42], [4.28, 6.38, 17.47], [4.33, 0.75, 17.84], [1.45, 0.14, 17.97], [1.11, 1.87, 18.33], [0.94, 5.5, 18.39], [2.86, 5.5, 18.4], [5.77, 6.12, 18.69], [4.8, 3.22, 19.12], [0.54, 3.8, 19.25], [6.58, 1.33, 19.87], [2.32, 1.91, 19.99], [0.96, 6.38, 20.42], [3.86, 6.94, 20.75], [5.78, 6.97, 20.67], [5.99, 3.24, 20.8], [5.67, 4.97, 21.17], [2.76, 4.4, 21.39], [2.44, 6.15, 21.74], [2.61, 2.41, 21.68], [4.54, 2.41, 21.73], [0.63, 3.0, 22.08], [6.49, 0.24, 22.32], [2.2, 0.71, 22.47], [0.98, 5.52, 23.2], [3.57, 6.2, 23.45], [2.66, 3.19, 23.98], [5.48, 3.76, 24.2], [0.57, 3.91, 24.17], [0.75, 0.23, 23.99], [0.43, 1.93, 24.64], [4.58, 1.29, 25.65], [4.04, 3.11, 25.24], [3.78, 6.72, 25.21], [5.76, 6.71, 24.72], [2.37, 0.04, 24.94], [0.88, 4.57, 25.84], [3.71, 4.91, 25.99], [4.14, 0.83, 44.63], [5.84, 0.83, 43.61], [5.75, 2.67, 42.74], [4.13, 0.83, 41.97], [4.03, 2.67, 41.06], [5.74, 2.68, 40.0], [4.13, 0.84, 39.42], [5.83, 0.84, 38.35], [5.74, 2.68, 37.37], [4.13, 0.84, 36.8], [4.03, 2.68, 35.82], [5.74, 2.68, 34.73], [4.13, 0.84, 34.25], [5.83, 0.84, 33.16], [5.73, 2.7, 32.19], [4.18, 0.86, 31.59], [4.04, 2.7, 30.63], [5.71, 3.31, 29.65], [4.29, 1.29, 28.92], [5.68, 1.35, 27.55], [5.46, 3.28, 26.93], [0.72, 0.83, 44.63], [2.43, 0.83, 43.61], [2.33, 2.67, 42.74], [0.72, 0.83, 41.97], [0.61, 2.67, 41.06], [2.32, 2.68, 40.0], [0.71, 0.84, 39.42], [2.42, 0.84, 38.35], [2.32, 2.68, 37.37], [0.71, 0.84, 36.8], [0.61, 2.68, 35.82], [2.32, 2.68, 34.73], [0.71, 0.84, 34.25], [2.42, 0.84, 33.16], [2.32, 2.66, 32.19], [0.61, 0.87, 31.53], [0.56, 2.68, 30.58], [2.3, 2.77, 29.58], [0.5, 1.34, 28.61], [2.43, 1.09, 28.1], [2.68, 2.75, 26.88], [3.94, 4.51, 44.63], [5.65, 4.51, 43.61], [5.55, 6.35, 42.74], [3.94, 4.51, 41.97], [3.83, 6.35, 41.06], [5.54, 6.36, 40.0], [3.93, 4.52, 39.42], [5.64, 4.52, 38.35], [5.54, 6.36, 37.37], [3.93, 4.52, 36.8], [3.83, 6.36, 35.82], [5.54, 6.36, 34.73], [3.93, 4.52, 34.25], [5.64, 4.52, 33.16], [5.57, 6.34, 32.21], [3.87, 4.55, 31.59], [3.77, 6.37, 30.62], [5.53, 6.47, 29.66], [3.66, 4.95, 28.91], [5.5, 5.01, 28.05], [5.23, 6.76, 27.07], [0.53, 4.51, 44.63], [2.23, 4.51, 43.61], [2.14, 6.35, 42.74], [0.52, 4.51, 41.97], [0.42, 6.35, 41.06], [2.13, 6.36, 40.0], [0.52, 4.52, 39.42], [2.22, 4.52, 38.35], [2.12, 6.36, 37.37], [0.52, 4.52, 36.8], [0.42, 6.36, 35.82], [2.13, 6.36, 34.73], [0.52, 4.52, 34.25], [2.22, 4.52, 33.16], [2.1, 6.38, 32.21], [0.59, 4.51, 31.55], [0.41, 6.34, 30.65], [2.05, 7.07, 29.75], [0.6, 5.06, 28.74], [2.17, 4.74, 27.52], [2.47, 6.75, 27.15]], "relaxed_positions_A": [[-0.25, 6.37, 6.57], [2.69, 7.03, 6.72], [1.67, 4.18, 7.15], [4.66, 4.44, 7.32], [-0.2, 4.58, 7.38], [6.73, 0.65, 7.56], [6.51, 2.4, 7.02], [3.4, 2.09, 8.01], [3.18, 3.86, 8.31], [3.29, 0.1, 8.35], [5.26, 0.16, 8.52], [1.31, 0.68, 8.75], [-0.06, 5.03, 9.07], [2.54, 5.73, 9.26], [1.75, 3.26, 9.91], [4.32, 3.9, 10.05], [3.35, 1.0, 10.54], [6.3, 1.6, 10.78], [1.4, 1.61, 10.83], [1.27, 5.21, 10.82], [0.85, 6.93, 11.14], [4.81, 6.37, 11.35], [4.86, 0.74, 11.71], [4.72, 4.37, 11.75], [-0.21, 4.36, 11.72], [2.69, 5.0, 12.08], [1.72, 2.1, 12.51], [4.29, 2.68, 12.64], [3.5, 0.21, 13.26], [6.07, 0.79, 13.38], [4.71, 5.26, 13.81], [0.79, 5.88, 14.1], [2.71, 5.88, 14.11], [2.93, 2.14, 14.17], [2.59, 3.87, 14.54], [6.55, 3.27, 14.66], [6.21, 5.0, 15.03], [6.43, 1.26, 15.09], [1.51, 1.26, 15.09], [4.43, 1.88, 15.39], [3.07, 6.35, 15.81], [5.63, 6.93, 15.94], [4.85, 4.45, 16.56], [0.58, 5.03, 16.69], [6.44, 2.13, 17.12], [2.53, 2.76, 17.41], [4.44, 2.75, 17.42], [4.28, 6.38, 17.47], [4.33, 0.75, 17.84], [1.45, 0.14, 17.97], [1.11, 1.87, 18.33], [0.94, 5.5, 18.39], [2.86, 5.5, 18.4], [5.77, 6.12, 18.69], [4.8, 3.22, 19.12], [0.54, 3.8, 19.25], [6.58, 1.33, 19.87], [2.32, 1.91, 19.99], [0.96, 6.38, 20.42], [3.87, 6.94, 20.72], [5.81, 6.96, 20.67], [6.0, 3.23, 20.8], [5.67, 4.96, 21.17], [2.76, 4.39, 21.38], [2.48, 6.15, 21.74], [2.63, 2.41, 21.68], [4.55, 2.39, 21.74], [0.63, 2.98, 22.08], [6.47, 0.24, 22.33], [2.2, 0.7, 22.47], [0.98, 5.5, 23.18], [3.58, 6.2, 23.41], [2.65, 3.17, 23.95], [5.48, 3.75, 24.16], [0.58, 3.9, 24.14], [0.75, 0.22, 23.99], [0.43, 1.91, 24.66], [4.59, 1.29, 25.59], [4.04, 3.11, 25.21], [3.8, 6.72, 25.2], [5.76, 6.66, 24.7], [2.36, -0.01, 24.93], [0.88, 4.55, 25.82], [3.7, 4.9, 25.96], [4.14, 0.82, 44.58], [5.85, 0.81, 43.57], [5.75, 2.66, 42.69], [4.14, 0.82, 41.93], [4.03, 2.66, 41.01], [5.74, 2.67, 39.96], [4.13, 0.83, 39.37], [5.84, 0.83, 38.31], [5.74, 2.67, 37.32], [4.13, 0.82, 36.76], [4.03, 2.67, 35.77], [5.74, 2.67, 34.69], [4.13, 0.82, 34.2], [5.84, 0.83, 33.12], [5.74, 2.69, 32.15], [4.19, 0.85, 31.55], [4.05, 2.69, 30.59], [5.72, 3.33, 29.62], [4.3, 1.3, 28.87], [5.69, 1.35, 27.51], [5.45, 3.28, 26.9], [0.73, 0.82, 44.58], [2.43, 0.81, 43.57], [2.34, 2.66, 42.69], [0.72, 0.82, 41.93], [0.62, 2.66, 41.01], [2.33, 2.67, 39.96], [0.72, 0.83, 39.37], [2.42, 0.83, 38.31], [2.32, 2.67, 37.32], [0.72, 0.82, 36.76], [0.62, 2.67, 35.77], [2.33, 2.67, 34.69], [0.72, 0.82, 34.2], [2.42, 0.83, 33.12], [2.33, 2.65, 32.14], [0.62, 0.86, 31.49], [0.57, 2.67, 30.55], [2.31, 2.78, 29.54], [0.5, 1.34, 28.58], [2.44, 1.08, 28.07], [2.69, 2.74, 26.85], [3.95, 4.5, 44.58], [5.66, 4.5, 43.57], [5.56, 6.34, 42.69], [3.95, 4.5, 41.93], [3.84, 6.34, 41.01], [5.55, 6.35, 39.96], [3.94, 4.51, 39.37], [5.65, 4.51, 38.31], [5.55, 6.35, 37.32], [3.94, 4.51, 36.76], [3.84, 6.35, 35.77], [5.55, 6.35, 34.69], [3.94, 4.51, 34.2], [5.65, 4.51, 33.12], [5.58, 6.33, 32.17], [3.88, 4.54, 31.55], [3.78, 6.36, 30.58], [5.53, 6.46, 29.63], [3.66, 4.95, 28.88], [5.51, 5.0, 28.03], [5.22, 6.75, 27.04], [0.53, 4.5, 44.58], [2.24, 4.5, 43.57], [2.14, 6.34, 42.69], [0.53, 4.5, 41.93], [0.42, 6.34, 41.01], [2.13, 6.35, 39.96], [0.52, 4.51, 39.37], [2.23, 4.51, 38.31], [2.13, 6.35, 37.32], [0.52, 4.51, 36.76], [0.42, 6.35, 35.77], [2.13, 6.35, 34.69], [0.52, 4.51, 34.2], [2.23, 4.51, 33.12], [2.11, 6.36, 32.16], [0.6, 4.5, 31.51], [0.42, 6.33, 30.61], [2.06, 7.09, 29.72], [0.62, 5.07, 28.7], [2.17, 4.73, 27.49], [2.51, 6.75, 27.13]], "largest_force_eV_per_A": 0.055}, "run_times": ["structure search with the learned potential PET-MAD and D3 (168 atoms): 402 s on 16 vCPUs (AMD EPYC).", "r²SCAN+rVV10 potentials and edges of a bulk crystal in our DFT code, 2 runs (6 to 14 atoms): 4 to 8 s each on 16 vCPUs (AMD EPYC, Intel Xeon).", "HSE06 band edges of a bulk crystal in our DFT code, 2 runs (6 to 14 atoms): 7 to 19 s each on 16 vCPUs (AMD EPYC, Intel Xeon).", "r²SCAN+rVV10 relaxation of a slab in our DFT code, 3 runs (84 to 168 atoms): 53 to 483 s each on 16 vCPUs (AMD EPYC, Intel Xeon).", "r²SCAN+rVV10 single point of a slab in our DFT code, 3 runs (84 to 168 atoms): 54 to 291 s each on 16 vCPUs (AMD EPYC)."]}